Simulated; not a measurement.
{"material": "P6₃/mmc Sr(0001) on P4₂/nmc HfO₂(101)", "family": "metals on semiconductors and insulators", "design": {"substrate": "HfO2 P4_2/nmc", "film": "Sr", "fit": 1}, "method": "One abrupt interface between two stoichiometric slabs in vacuum, at 0 K, with the film strained to the substrate. Indices are on the axes of each space group's standard setting. Each crystal was relaxed beforehand in r²SCAN+rVV10 in VASP. The learned potential PET-MAD ranked its faces and endings, and with D3 chose the arrangement, and but for magnetic metals and some other magnets set the film's thinning and inner displacements and each slab's far face, which DFT holds as they are. r²SCAN+rVV10 in our DFT code (PAW, 480 eV, dipole correction) relaxed up to 6 Å on each side of the interface, and the same atoms of each slab alone, for up to three pairs of endings. The values are those of the pair with the highest work of separation less the cost of its two cuts, which is the potential's less what the bare slabs gain in DFT. Band edges are those of the unstrained bulk crystals in HSE06, plus any spin–orbit shift from r²SCAN in VASP, lined up by the atoms' potentials in each slab's middle, and followed to the interface along any field there.", "check_against_measurements": {"summary": "The barriers were compared with published measurements on 249 pairs, whatever face was measured and with a pair's two barriers related by its measured gap, and were 0.45 eV off for electrons and 0.53 for holes (root mean square), with the largest misses on wide gaps. Their differences between two substrates under one metal beat predicting none, though for electrons only narrowly without the gaps of over 5 eV, but those between two metals on one substrate didn't: they were 0.44 eV off against 0.38, though 70% of those measured at 0.2 eV or more had the right sign. The works were compared with those of 62 pairs, mostly from liquid drops on ceramics or glass and then raised by 28% (the median by which the solid metals' calculated surface energies exceed their liquids' measured surface tensions), and were 0.76 J/m² too high on average, most of all on nitrides, SiC and diamond, and their differences were worse than predicting none (1.04 against 0.54 J/m²). The dipole is unchecked. Where two metals' barriers were calculated to differ by 0.65 eV or more, the measured difference was typically a third of that, so a ranking of metals is the calculation's, and may not hold in real contacts. The 25 electron barriers that were calculated at 0.6 eV or less, with 1.5 eV or more for holes, were 0.5 eV too low on average. About a fifth of the library was added after this comparison: most of its magnets, ordered alloys and semimetals, every crystal of over 24 atoms, and those with Pr, Nd or a noble gas. Eleven electron barriers with those metals, seven of them Cr's, were then 0.77 eV off, or 0.43 without Cr on BN, which was 2.2 eV too low. Three more were stopped unfinished.", "properties": {"electron barrier": {"bar": "missed, with an error in a change of substrate of 0.63 eV, against a bar of 0.40 and 1.31 for predicting no change", "least_change_taken_as_resolved": "0.65 eV"}, "hole barrier": {"bar": "missed, with an error in a change of substrate of 0.80 eV, against a bar of 0.40 and 1.71 for predicting no change", "least_change_taken_as_resolved": "0.8 eV"}}, "failed": {"a barrier's change between two metals on one substrate": "an error of 0.44 eV, against a bar of 0.40 and 0.38 for predicting no change", "work of separation": "an error in a change of 1.04 J/m², against a bar of 0.45 and 0.54 for predicting no change"}}, "known_limit": "Against measurements of liquid metals on crystals with a gap, this method's works of separation did worse than predicting no change. They are those of ideal, clean faces, and can be many times the measured ones, above all on diamond, SiC and nitrides.", "warnings": ["Nothing tests how far the two crystals would react in time, or whether this interface could be grown. Other faces, endings or oxygen contents can give very different values."], "substrate": {"formula": "HfO2", "space_group": "P4_2/nmc", "lattice_lengths_A": [3.564, 3.564, 5.152], "face": "(101)", "cells_in_the_ending": 1, "outer_planes_before_relaxing": "O₂, Hf₂ at 0.9 Å, O₂ at 1.6 Å, O₂ at 3.1 Å", "on_the_relaxed_bare_face": "each element's outermost atom lies at a depth of 0.0 Å for O and 0.8 Å for Hf", "hse06_gap_eV": 6.3, "r2scan_rvv10_gap_without_spin_orbit_coupling_eV": 5.16, "spin_orbit_coupling_included": true, "bare_ionisation_energy_eV": 8.32, "bare_electron_affinity_eV": 2.02}, "film": {"formula": "Sr", "space_group": "P6_3/mmc", "lattice_lengths_A": [4.275, 4.275, 7.102], "face": "(0001)", "cells_in_the_ending": 1, "outer_planes_before_relaxing": "Sr, Sr at 3.6 Å", "note": "The lattice lengths are the unstrained crystal's, and the bare levels the strained film's.", "bare_work_function_eV": 2.92}, "fit": "3 cells of Sr(0001) on 2 of HfO₂(101), with [01-10] along [010], in 44.7 Å² and 96 atoms; the film is strained by −2.3% and −3.7% in the plane and +0.3% along its normal", "values": {"electron_barrier_eV": 0.94, "hole_barrier_eV": 5.37, "work_of_separation_J_per_m2": 0.91, "shortest_distance_across_A": 2.49, "interface_dipole_eV": -0.04}, "standard_errors": {}, "definitions": {"electron_barrier_eV": "The substrate's conduction edge less the Fermi level.", "hole_barrier_eV": "The Fermi level less the substrate's valence edge.", "work_of_separation_J_per_m2": "The energy to part the interface into two relaxed slabs, with the film still strained.", "shortest_distance_across_A": "The shortest distance between an atom of the substrate and one of the film.", "interface_dipole_eV": "How far joining raises the film's levels against the substrate's, from where a common vacuum level puts them."}, "search": ["the learned potential PET-MAD, with D3's dispersion, relaxed 32 placings, and has a work of separation of 1.22 J/m² for this one", "HfO₂ ends, before relaxing and in one cell of its face, in O₂, Hf₂ at 0.9 Å, O₂ at 1.6 Å, O₂ at 3.1 Å", "Sr ends, before relaxing and in one cell of its face, in Sr, Sr at 3.6 Å"], "other_endings": [], "bonding": "shortest distance across 2.49 Å (Sr–O, the film's atom first); contacts within 1.17 times their covalent radii and 0.7 Å of both atoms' shortest: Sr–O 9.0 per nm² at 2.49–2.98 Å", "structure": {"cell_A": [[-7.128, 0.0, 0.0], [-3.564, -6.265, 0.0], [0.0, 0.0, 46.08]], "symbols": "O O Hf Hf O O O O Hf Hf O O O O Hf Hf O O O O Hf Hf O O O O Hf Hf O O O O Hf Hf O O O O Hf Hf O O O O Hf Hf O O O O Hf Hf O O O O Hf Hf O O O O Hf Hf O O O O Hf Hf O O O O Hf Hf O O O O Hf Hf O O Sr Sr Sr Sr Sr Sr Sr Sr Sr Sr Sr Sr", "substrate_atoms": 84, "positions_from_the_learned_potential_A": [[-5.36, -0.58, 7.02], [-7.13, -4.03, 7.22], [-7.12, -1.74, 7.95], [-5.35, -4.96, 7.86], [-5.34, -2.62, 8.54], [-7.13, -6.15, 8.78], [-5.35, -4.76, 9.92], [-7.13, -2.0, 10.19], [-7.13, -5.99, 10.83], [-5.35, -2.88, 10.78], [-5.35, -0.59, 11.41], [-7.13, -4.12, 11.68], [-5.35, -2.7, 12.87], [-7.13, -6.24, 13.15], [-7.13, -3.96, 13.74], [-5.35, -0.83, 13.74], [-5.35, -4.82, 14.33], [-7.13, -2.1, 14.62], [-5.35, -0.67, 15.8], [-7.13, -4.22, 16.08], [-7.13, -1.94, 16.67], [-5.35, -5.07, 16.67], [-5.35, -2.79, 17.26], [-7.13, -0.07, 17.55], [-5.35, -4.91, 18.73], [-7.13, -2.19, 19.01], [-7.13, -6.17, 19.6], [-5.35, -3.04, 19.6], [-5.35, -0.76, 20.19], [-7.13, -4.31, 20.48], [-5.54, -2.81, 21.7], [-7.15, -0.14, 22.16], [-7.09, -4.12, 22.47], [-5.21, -0.96, 22.44], [-5.32, -4.62, 23.43], [-7.58, -2.47, 23.69], [-5.48, -1.13, 24.47], [-7.28, -4.42, 25.67], [-7.11, -2.26, 25.61], [-5.16, -5.06, 25.55], [-5.26, -3.02, 26.23], [-7.19, -0.19, 26.25], [-1.8, -0.58, 7.02], [-3.56, -4.03, 7.22], [-3.55, -1.74, 7.95], [-8.92, -4.96, 7.86], [-1.78, -2.62, 8.54], [-3.57, -6.15, 8.78], [-8.91, -4.76, 9.92], [-3.56, -2.0, 10.19], [-3.56, -5.99, 10.83], [-1.78, -2.88, 10.78], [-1.78, -0.59, 11.41], [-3.56, -4.12, 11.68], [-1.78, -2.7, 12.87], [-3.56, -6.24, 13.15], [-3.56, -3.96, 13.74], [-1.78, -0.83, 13.74], [-8.91, -4.82, 14.33], [-3.56, -2.1, 14.62], [-1.78, -0.67, 15.8], [-3.56, -4.22, 16.08], [-3.56, -1.94, 16.67], [-8.91, -5.07, 16.67], [-1.78, -2.79, 17.26], [-3.56, -0.07, 17.55], [-8.91, -4.91, 18.73], [-3.56, -2.19, 19.01], [-3.56, -6.17, 19.6], [-1.78, -3.04, 19.6], [-1.78, -0.76, 20.19], [-3.56, -4.31, 20.48], [-1.77, -2.97, 21.69], [-3.46, -0.03, 22.0], [-3.47, -4.18, 22.55], [-1.79, -1.12, 22.59], [-8.82, -5.07, 23.28], [-3.56, -2.26, 23.3], [-2.22, -0.57, 24.6], [-3.31, -4.17, 25.07], [-3.49, -2.01, 25.43], [-8.96, -5.6, 25.38], [-1.82, -2.36, 26.62], [-4.26, -0.55, 26.73], [-2.03, -2.75, 39.06], [-8.01, -4.85, 35.59], [-2.02, -2.76, 32.11], [-7.79, -4.88, 28.41], [-5.6, -0.66, 39.06], [-4.45, -2.76, 35.59], [-5.59, -0.65, 32.09], [-4.46, -2.7, 28.58], [-5.6, -4.84, 39.06], [-0.88, -0.68, 35.59], [-5.6, -4.83, 32.07], [-0.93, -0.66, 28.57]], "relaxed_positions_A": [[-5.36, -0.58, 7.02], [-7.13, -4.03, 7.22], [-7.12, -1.74, 7.95], [-5.35, -4.96, 7.86], [-5.34, -2.62, 8.54], [-7.13, -6.15, 8.78], [-5.35, -4.76, 9.92], [-7.13, -2.0, 10.19], [-7.13, -5.99, 10.83], [-5.35, -2.88, 10.78], [-5.35, -0.59, 11.41], [-7.13, -4.12, 11.68], [-5.35, -2.7, 12.87], [-7.13, -6.24, 13.15], [-7.13, -3.96, 13.74], [-5.35, -0.83, 13.74], [-5.35, -4.82, 14.33], [-7.13, -2.1, 14.62], [-5.35, -0.67, 15.8], [-7.13, -4.22, 16.08], [-7.13, -1.94, 16.67], [-5.35, -5.07, 16.67], [-5.35, -2.79, 17.26], [-7.13, -0.07, 17.55], [-5.35, -4.91, 18.73], [-7.13, -2.19, 19.01], [-7.13, -6.17, 19.6], [-5.35, -3.04, 19.6], [-5.35, -0.76, 20.19], [-7.13, -4.31, 20.48], [-5.51, -2.82, 21.66], [-7.1, -0.21, 22.05], [-7.09, -4.15, 22.48], [-5.25, -1.01, 22.5], [-5.31, -4.93, 23.07], [-7.46, -2.44, 23.63], [-5.39, -1.09, 24.53], [-7.18, -4.5, 25.46], [-7.07, -2.34, 25.58], [-5.17, -5.17, 25.76], [-5.23, -3.07, 26.25], [-7.17, -0.38, 26.26], [-1.8, -0.58, 7.02], [-3.56, -4.03, 7.22], [-3.55, -1.74, 7.95], [-8.92, -4.96, 7.86], [-1.78, -2.62, 8.54], [-3.57, -6.15, 8.78], [-8.91, -4.76, 9.92], [-3.56, -2.0, 10.19], [-3.56, -5.99, 10.83], [-1.78, -2.88, 10.78], [-1.78, -0.59, 11.41], [-3.56, -4.12, 11.68], [-1.78, -2.7, 12.87], [-3.56, -6.24, 13.15], [-3.56, -3.96, 13.74], [-1.78, -0.83, 13.74], [-8.91, -4.82, 14.33], [-3.56, -2.1, 14.62], [-1.78, -0.67, 15.8], [-3.56, -4.22, 16.08], [-3.56, -1.94, 16.67], [-8.91, -5.07, 16.67], [-1.78, -2.79, 17.26], [-3.56, -0.07, 17.55], [-8.91, -4.91, 18.73], [-3.56, -2.19, 19.01], [-3.56, -6.17, 19.6], [-1.78, -3.04, 19.6], [-1.78, -0.76, 20.19], [-3.56, -4.31, 20.48], [-1.76, -2.91, 21.65], [-3.53, -0.13, 21.91], [-3.46, -4.21, 22.59], [-1.79, -1.01, 22.65], [-8.81, -5.08, 23.25], [-3.53, -2.31, 23.34], [-2.2, -0.6, 24.63], [-3.43, -4.35, 24.96], [-3.48, -2.07, 25.45], [-8.96, -5.59, 25.53], [-1.8, -2.55, 26.47], [-4.13, -0.59, 26.74], [-1.78, -2.95, 39.24], [-7.76, -5.05, 35.77], [-1.72, -2.97, 32.18], [-7.59, -5.25, 28.66], [-5.35, -0.86, 39.24], [-4.2, -2.96, 35.77], [-5.28, -0.9, 32.2], [-4.24, -3.02, 28.61], [-5.35, -5.04, 39.24], [-0.63, -0.87, 35.77], [-5.29, -5.06, 32.23], [-0.71, -0.8, 28.63]], "largest_force_eV_per_A": 0.061}, "run_times": ["structure search with the learned potential PET-MAD and D3 (96 atoms): 198 s on 16 vCPUs (AMD EPYC).", "r²SCAN+rVV10 potentials and edges of a bulk crystal in our DFT code (6 atoms): 4 s on 16 vCPUs (AMD EPYC).", "HSE06 band edges of a bulk crystal in our DFT code (6 atoms): 7 s on 16 vCPUs (AMD EPYC).", "r²SCAN+rVV10 relaxation of a slab in our DFT code, 2 runs (84 to 96 atoms): 87 to 1,440 s each on 16 vCPUs (AMD EPYC, Intel Xeon).", "r²SCAN+rVV10 single point of a slab in our DFT code, 2 runs (84 to 96 atoms): 103 to 390 s each on 16 vCPUs (AMD EPYC, Intel Xeon).", "r²SCAN+rVV10 relaxation of a slab in our DFT code (12 atoms): 41 s on 16 vCPUs (Intel Xeon).", "r²SCAN+rVV10 single point of a slab in our DFT code (12 atoms): 39 s on 16 vCPUs (Intel Xeon)."]}